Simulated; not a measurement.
{"series": "Pairs of a vacancy of In with a defect on a site of In in crystalline InGaZnO4 with Ga and Zn ordered, at the charge -2", "what_changes": "the partner", "about": "These values are gathered from the members' own records, and the series may have further members that aren't given here. A pair of members is compared in the methods that have both. The methods disagree on it if two put it in opposite orders, each by more than any stated margin, and it's otherwise too close to tell if one is within that margin. Signs are counted likewise. A percentage is null where the mean size is within the margin. Agreement between methods doesn't show that they're right.", "quantities": [{"quantity": "the relaxation volume with the Fermi level tied to the valence band's edge, in Å³", "methods_and_checks": ["Plane-wave PAW DFT, from supercells' stresses, with each method on its own lattice. Against measurements, and as a share of their mean size, HSE06 missed the volumes of 12 dopants in Si, Ge, GaAs and diamond by 20% on average, the pressure shifts of 16 levels in Si, Ge, GaAs and InP by 19%, and the traceless dipoles of 6 defects in Si and diamond by 26%, with every clear sign right. Most of those levels' shifts are largely the band's own. No other host was checked, and so no oxide or nitride."], "members": [{"member": "Hf on a site of In", "HSE06": -0.2, "DD-r²SCAN": -0.1, "r²SCAN": -1.8, "HSEsol": -0.2}, {"member": "Sn on a site of In", "HSE06": -1.4, "DD-r²SCAN": -1.5, "r²SCAN": -2.7, "HSEsol": -1.4}], "agreement": {"margin": 0.7, "all methods": {"on_each_member's_sign": {"agree": 1, "disagree": 0, "too_close_to_tell": 1}, "on_each_pair's_order": {"agree": 1, "disagree": 0}}, "DD-r²SCAN against HSE06": {"on_each_member's_sign": {"agree": 1, "disagree": 0, "too_close_to_tell": 1}, "on_each_pair's_order": {"agree": 1, "disagree": 0}, "mean_difference": 0.0, "mean_absolute_difference_as_percent_of_the_mean_size": 12.5, "mean_absolute_difference_in_changes_between_members_as_percent_of_their_mean_size": 16.7}, "r²SCAN against HSE06": {"on_each_member's_sign": {"agree": 1, "disagree": 0, "too_close_to_tell": 1}, "on_each_pair's_order": {"agree": 1, "disagree": 0}, "mean_difference": -1.45, "mean_absolute_difference_as_percent_of_the_mean_size": 181.3, "mean_absolute_difference_in_changes_between_members_as_percent_of_their_mean_size": 25.0}, "HSEsol against HSE06": {"on_each_member's_sign": {"agree": 1, "disagree": 0, "too_close_to_tell": 1}, "on_each_pair's_order": {"agree": 1, "disagree": 0}, "mean_difference": 0.0, "mean_absolute_difference_as_percent_of_the_mean_size": 0.0, "mean_absolute_difference_in_changes_between_members_as_percent_of_their_mean_size": 0.0}}}]}